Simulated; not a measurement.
{"formula": "W6Mn6C", "space_group": "Fd-3m", "property": "orbital make-up of the electronic states", "method": {"name": "r²SCAN, with Löwdin's projections of the states", "program": "our DFT code", "known_error": "In our tests on 61 crystals, our DFT code and VASP agreed within 0.05 eV on a centre and 1 point on a share nine times in ten, but another choice of orbitals often changes a share by 10 to 60% of itself, and typically moves a centre by 0.1 eV, or by 0.3 for an early metal's d and 0.7 for a metal's p."}, "notes": ["Our DFT code projects the states on free atoms' orbitals, made orthogonal by Löwdin's method, and our own script averages over energy, so counts and shares are approximate.", "A shell's centre is the mean energy of the middle 80% of its filled states, over all its element's atoms, and its marks are the means around their 10% and 90% points. Its count includes its share of the bonds, so a formally empty shell has one too.", "Energies are from the Fermi level, and states are counted down to −12 eV, or −17 for W 5d and C 2p. A shell may have gaps between its marks, so its centre is a mean and needn't be a level. Weight in a distant band can pull a mark far out, and the centre too.", "Densities of states are of both spins, and are converged to about 5%, except beside narrow peaks and in dips. Those at the Fermi level are averaged over about 0.1 eV, so beside a steep edge they take in its tail.", "The rest of the states lies in shells that aren't named, such as most elements' outer s, or in no orbital, as between the atoms. Most metals' empty p shells aren't projected on, so their neighbours' counts and shares take in part of that weight.", "These states are calculated without spin–orbit coupling, which would split W 5d.", "The remaining notes are on the crystal's structure and ground state.", "r²SCAN can give a metal moments that are too large, or that the real one lacks, and can choose the wrong order."], "caution": "The crystal's structure or ground state is in some doubt; see the notes after the results.", "values": {"filled_shells": {"W 5d": {"electrons_per_atom": 5.0, "centre_eV": -3.02, "lower_mark_eV": -5.8, "upper_mark_eV": -0.9}, "Mn 3d": {"electrons_per_atom": 5.8, "centre_eV": -2.63, "lower_mark_eV": -4.6, "upper_mark_eV": -0.7}, "C 2p": {"electrons_per_atom": 3.3, "centre_eV": -5.51, "lower_mark_eV": -7.3, "upper_mark_eV": -2.6}}, "states_at_the_fermi_level_per_eV_per_atom": 0.63, "mean_states_per_eV_per_atom_in_ranges_from_the_fermi_level": {"−1.5 to 0 eV": 0.86, "−0.3 to 0 eV": 0.54, "0 to 0.3 eV": 0.78, "0 to 1.5 eV": 0.83}, "shares_at_the_fermi_level_percent": {"Mn 3d": 52, "W 5d": 42, "C 2p": 1, "the rest": 5}, "states_at_the_fermi_level_per_eV_per_atom_of_its_element": {"W 5d": 0.58, "Mn 3d": 0.7, "C 2p": 0.08}}, "structure": {"origin_choice": 2, "cell": {"a": 11.048}, "sites": [["W", "48f", 0.4291, 0.125, 0.125], ["Mn", "16c", 0, 0, 0], ["Mn", "32e", 0.2059, 0.2059, 0.2059], ["C", "8b", 0.375, 0.375, 0.375]], "relaxed_in": "r²SCAN", "starting_structure": "a guess, made by putting other elements into another crystal's structure, and relaxing or resizing it with learned potentials"}, "ground_state": {"method": "r²SCAN", "program": "our DFT code", "energy_above_hull_meV_per_atom": 88, "magnetic_order": "antiferromagnetic"}, "notes_on_the_results": {"notes": ["Within 1.5 eV of the Fermi level the density of states, per eV and atom and averaged over about 0.1 eV, is highest (1.24) at −1.00 eV. Within 1.5 eV of the Fermi level it is lowest (0.49) at −0.25 eV.", "The remaining notes are on the crystal's structure and ground state.", "In its magnetic order, a distortion strains the crystal by up to 0.3% and shifts atoms by up to 0.02 Å, which is averaged out in the structure that is given."]}, "run_times": {"this_property": ["Our DFT code, r²SCAN single point with density of states (26 atoms, 7×7×7 k-mesh, 12×12×12 k-mesh for the density of states, spin-polarised): 4.7 min on 16 vCPUs (AMD EPYC)."]}}